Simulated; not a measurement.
{"material": "Pa-3 CuS₂(100) on C2/c Ba₂ZnO₃(001)", "family": "metals on semiconductors and insulators", "design": {"substrate": "Ba2ZnO3", "film": "CuS2", "fit": 1}, "method": "One abrupt interface between two stoichiometric slabs in vacuum, at 0 K, with the film strained to the substrate. Indices are on the axes of each space group's standard setting. Each crystal was relaxed beforehand in r²SCAN+rVV10 in VASP. The learned potential PET-MAD ranked its faces and endings, and with D3 chose the arrangement, and but for magnetic metals and some other magnets set the film's thinning and inner displacements and each slab's far face, which DFT holds as they are. r²SCAN+rVV10 in our DFT code (PAW, 480 eV, dipole correction) relaxed up to 6 Å on each side of the interface, and the same atoms of each slab alone, for up to three pairs of endings. The values are those of the pair with the highest work of separation less the cost of its two cuts, which is the potential's less what the bare slabs gain in DFT. Band edges are those of the unstrained bulk crystals in HSE06, plus any spin–orbit shift from r²SCAN in VASP, lined up by the atoms' potentials in each slab's middle, and followed to the interface along any field there.", "check_against_measurements": {"summary": "The barriers were compared with published measurements on 249 pairs, whatever face was measured and with a pair's two barriers related by its measured gap, and were 0.45 eV off for electrons and 0.53 for holes (root mean square), with the largest misses on wide gaps. Their differences between two substrates under one metal beat predicting none, though for electrons only narrowly without the gaps of over 5 eV, but those between two metals on one substrate didn't: they were 0.44 eV off against 0.38, though 70% of those measured at 0.2 eV or more had the right sign. The works were compared with those of 62 pairs, mostly from liquid drops on ceramics or glass and then raised by 28% (the median by which the solid metals' calculated surface energies exceed their liquids' measured surface tensions), and were 0.76 J/m² too high on average, most of all on nitrides, SiC and diamond, and their differences were worse than predicting none (1.04 against 0.54 J/m²). The dipole is unchecked. Where two metals' barriers were calculated to differ by 0.65 eV or more, the measured difference was typically a third of that, so a ranking of metals is the calculation's, and may not hold in real contacts. The 25 electron barriers that were calculated at 0.6 eV or less, with 1.5 eV or more for holes, were 0.5 eV too low on average. About a fifth of the library was added after this comparison: most of its magnets, ordered alloys and semimetals, every crystal of over 24 atoms, and those with Pr, Nd or a noble gas. Eleven electron barriers with those metals, seven of them Cr's, were then 0.77 eV off, or 0.43 without Cr on BN, which was 2.2 eV too low. Three more were stopped unfinished.", "properties": {"electron barrier": {"bar": "missed, with an error in a change of substrate of 0.63 eV, against a bar of 0.40 and 1.31 for predicting no change", "least_change_taken_as_resolved": "0.65 eV"}, "hole barrier": {"bar": "missed, with an error in a change of substrate of 0.80 eV, against a bar of 0.40 and 1.71 for predicting no change", "least_change_taken_as_resolved": "0.8 eV"}}, "failed": {"a barrier's change between two metals on one substrate": "an error of 0.44 eV, against a bar of 0.40 and 0.38 for predicting no change", "work of separation": "an error in a change of 1.04 J/m², against a bar of 0.45 and 0.54 for predicting no change"}}, "known_limit": "Against measurements of liquid metals on crystals with a gap, this method's works of separation did worse than predicting no change. They are those of ideal, clean faces, and can be many times the measured ones, above all on diamond, SiC and nitrides. Our DFT code often warns that a k-mesh, which is shifted off Γ, lacks the crystal's symmetry. For 107 bulk crystals with that warning, the HSE06 gaps were within 0.1 eV of VASP's. Its effect on the slabs is untested.", "warnings": ["Nothing tests how far the two crystals would react in time, or whether this interface could be grown. Other faces, endings or oxygen contents can give very different values."], "substrate": {"formula": "Ba2ZnO3", "space_group": "C2/c", "lattice_lengths_A": [5.803, 11.328, 12.557], "face": "(001)", "cells_in_the_ending": 1, "outer_planes_before_relaxing": "O, Ba at 0.5 Å, BaO at 1.4 Å, Zn at 1.6 Å", "on_the_relaxed_bare_face": "each element's outermost atom lies at a depth of 0.0 Å for O, 0.3 Å for Ba and 1.3 Å for Zn", "hse06_gap_eV": 4.47, "r2scan_rvv10_gap_without_spin_orbit_coupling_eV": 3.44, "spin_orbit_coupling_included": true, "bare_ionisation_energy_eV": 5.21, "bare_electron_affinity_eV": 0.74}, "film": {"formula": "CuS2", "space_group": "Pa-3", "lattice_lengths_A": [5.761, 5.761, 5.761], "face": "(100)", "cells_in_the_ending": 1, "outer_planes_before_relaxing": "S₂, Cu₂ at 0.6 Å, S₂ at 1.2 Å, S₂ at 2.9 Å", "on_the_relaxed_bare_face": "each element's outermost atom lies at a depth of 0.0 Å for S and 0.8 Å for Cu", "note": "The lattice lengths are the unstrained crystal's, and the bare levels the strained film's.", "bare_work_function_eV": 5.29}, "fit": "2 cells of CuS₂(100) on 2 of Ba₂ZnO₃(001), with [010] along [100], in 65.7 Å² and 120 atoms; the film is strained by +0.7% and −1.7% in the plane and +1.1% along its normal", "values": {"electron_barrier_eV": 1.78, "hole_barrier_eV": 2.69, "work_of_separation_J_per_m2": 0.73, "shortest_distance_across_A": 1.63, "interface_dipole_eV": 2.78}, "standard_errors": {}, "definitions": {"electron_barrier_eV": "The substrate's conduction edge less the Fermi level.", "hole_barrier_eV": "The Fermi level less the substrate's valence edge.", "work_of_separation_J_per_m2": "The energy to part the interface into two relaxed slabs, with the film still strained.", "shortest_distance_across_A": "The shortest distance between an atom of the substrate and one of the film.", "interface_dipole_eV": "How far joining raises the film's levels against the substrate's, from where a common vacuum level puts them."}, "search": ["the learned potential PET-MAD, with D3's dispersion, relaxed 32 placings, and has a work of separation of 0.83 J/m² for this one", "Ba₂ZnO₃ ends, before relaxing and in one cell of its face, in O, Ba at 0.5 Å, BaO at 1.4 Å, Zn at 1.6 Å", "CuS₂ ends, before relaxing and in one cell of its face, in S₂, Cu₂ at 0.6 Å, S₂ at 1.2 Å, S₂ at 2.9 Å"], "other_endings": [], "bonding": "shortest distance across 1.63 Å (S–O, the film's atom first); contacts within 1.17 times their covalent radii and 0.7 Å of both atoms' shortest: S–O 1.5 per nm² at 1.63 Å, Cu–O 1.5 per nm² at 2.12 Å, S–Ba 9.1 per nm² at 2.90–3.53 Å, Cu–Ba 3.0 per nm² at 3.38–3.98 Å", "structure": {"cell_A": [[5.803, 0.0, 0.0], [0.0, 11.328, 0.0], [0.0, 0.0, 43.2]], "symbols": "O Ba O Ba Zn O O Zn Ba O Ba O O Ba O Ba Zn O O Zn Ba O Ba O O Ba O Ba Zn O O Zn Ba O Ba O O Ba O Ba Zn O O Zn Ba O Ba O O Ba O Ba Zn O O Zn Ba O Ba O O Ba O Ba Zn O O Zn Ba O Ba O S S Cu Cu S S S S Cu Cu S S S S Cu Cu S S S S Cu Cu S S S S Cu Cu S S S S Cu Cu S S S S Cu Cu S S S S Cu Cu S S", "substrate_atoms": 72, "positions_from_the_learned_potential_A": [[0.7, 4.36, 6.87], [3.18, 4.28, 7.18], [2.92, 1.95, 8.03], [0.33, 2.32, 8.24], [3.25, 0.02, 8.2], [4.91, 11.28, 9.32], [4.86, 4.57, 9.36], [0.7, 11.31, 10.44], [3.59, 2.31, 10.63], [0.96, 1.92, 10.84], [0.69, 4.48, 11.55], [3.44, 4.55, 12.09], [3.75, 1.12, 12.95], [0.7, 1.18, 13.46], [0.4, 3.73, 14.18], [3.6, 3.34, 14.43], [0.69, 5.64, 14.56], [2.33, 5.63, 15.65], [2.33, 1.08, 15.65], [3.97, 5.64, 16.74], [1.06, 3.34, 16.87], [4.26, 3.73, 17.12], [3.96, 1.18, 17.84], [0.92, 1.12, 18.35], [1.23, 4.55, 19.21], [3.98, 4.47, 19.72], [3.73, 1.94, 20.42], [1.11, 2.32, 20.64], [3.94, 0.02, 20.81], [5.54, 0.08, 21.94], [5.57, 4.54, 21.98], [1.41, 0.09, 23.06], [4.34, 2.26, 23.02], [1.87, 1.97, 23.14], [1.39, 4.15, 24.2], [4.31, 4.5, 24.56], [3.61, 10.02, 6.87], [0.28, 9.94, 7.18], [0.01, 7.61, 8.03], [3.23, 7.99, 8.24], [0.35, 5.69, 8.2], [2.01, 5.61, 9.32], [1.96, 10.24, 9.36], [3.6, 5.65, 10.44], [0.68, 7.97, 10.63], [3.86, 7.58, 10.84], [3.59, 10.14, 11.55], [0.54, 10.21, 12.09], [0.85, 6.78, 12.95], [3.6, 6.84, 13.46], [3.3, 9.39, 14.18], [0.7, 9.0, 14.43], [3.59, 11.31, 14.56], [5.23, 11.3, 15.65], [5.23, 6.74, 15.65], [1.07, 11.31, 16.74], [3.96, 9.0, 16.87], [1.36, 9.39, 17.12], [1.06, 6.84, 17.84], [3.82, 6.78, 18.35], [4.13, 10.21, 19.21], [1.03, 10.12, 19.76], [0.86, 7.55, 20.52], [3.9, 8.0, 20.63], [1.08, 5.64, 20.9], [2.61, 5.44, 22.1], [2.64, 10.29, 21.88], [4.34, 5.77, 22.92], [1.4, 7.93, 23.37], [4.61, 7.63, 23.11], [4.32, 9.97, 23.9], [1.13, 10.2, 24.5], [1.19, 4.66, 36.33], [2.88, 7.49, 36.33], [3.37, 5.32, 35.54], [0.71, 8.15, 35.54], [5.8, 5.91, 35.26], [4.09, 3.08, 35.26], [1.19, 3.15, 33.35], [2.89, 5.99, 33.35], [3.51, 8.22, 32.84], [0.56, 5.39, 32.84], [0.0, 7.62, 32.22], [4.08, 4.8, 32.22], [1.18, 4.79, 30.42], [2.88, 7.6, 30.47], [3.51, 5.38, 30.04], [0.6, 8.25, 29.83], [5.76, 6.01, 29.31], [4.07, 3.21, 29.3], [1.15, 3.16, 27.31], [2.71, 6.13, 26.48], [3.54, 8.21, 27.14], [0.36, 5.41, 27.17], [5.76, 7.6, 26.34], [4.12, 4.68, 26.17], [1.19, 10.33, 36.33], [2.88, 1.83, 36.33], [3.37, 10.99, 35.54], [0.71, 2.49, 35.54], [5.8, 0.24, 35.26], [4.09, 8.74, 35.26], [1.19, 8.82, 33.35], [2.89, 0.32, 33.35], [3.51, 2.56, 32.84], [0.56, 11.05, 32.84], [0.0, 1.96, 32.22], [4.08, 10.46, 32.22], [1.15, 10.51, 30.47], [2.88, 2.01, 30.45], [3.46, 11.1, 29.93], [0.57, 2.57, 29.89], [5.77, 0.38, 29.36], [4.07, 8.81, 29.35], [1.22, 8.78, 27.44], [2.84, 0.33, 27.47], [3.51, 2.53, 27.15], [0.87, 10.96, 26.37], [5.73, 1.88, 26.23], [4.27, 10.39, 26.77]], "relaxed_positions_A": [[0.7, 4.36, 6.87], [3.18, 4.28, 7.18], [2.92, 1.95, 8.03], [0.33, 2.32, 8.24], [3.25, 0.02, 8.2], [4.91, 11.28, 9.32], [4.86, 4.57, 9.36], [0.7, 11.31, 10.44], [3.59, 2.31, 10.63], [0.96, 1.92, 10.84], [0.69, 4.48, 11.55], [3.44, 4.55, 12.09], [3.75, 1.12, 12.95], [0.7, 1.18, 13.46], [0.4, 3.73, 14.18], [3.6, 3.34, 14.43], [0.69, 5.64, 14.56], [2.33, 5.63, 15.65], [2.33, 1.08, 15.65], [3.97, 5.64, 16.74], [1.06, 3.34, 16.87], [4.26, 3.73, 17.12], [3.96, 1.18, 17.84], [0.92, 1.12, 18.35], [1.23, 4.55, 19.21], [3.98, 4.49, 19.73], [3.73, 1.95, 20.4], [1.1, 2.32, 20.64], [3.94, 0.03, 20.8], [5.56, 0.1, 21.92], [5.57, 4.54, 21.98], [1.42, 0.09, 23.06], [4.35, 2.25, 23.01], [1.88, 1.96, 23.12], [1.38, 4.14, 24.18], [4.32, 4.5, 24.56], [3.61, 10.02, 6.87], [0.28, 9.94, 7.18], [0.01, 7.61, 8.03], [3.23, 7.99, 8.24], [0.35, 5.69, 8.2], [2.01, 5.61, 9.32], [1.96, 10.24, 9.36], [3.6, 5.65, 10.44], [0.68, 7.97, 10.63], [3.86, 7.58, 10.84], [3.59, 10.14, 11.55], [0.54, 10.21, 12.09], [0.85, 6.78, 12.95], [3.6, 6.84, 13.46], [3.3, 9.39, 14.18], [0.7, 9.0, 14.43], [3.59, 11.31, 14.56], [5.23, 11.3, 15.65], [5.23, 6.74, 15.65], [1.07, 11.31, 16.74], [3.96, 9.0, 16.87], [1.36, 9.39, 17.12], [1.06, 6.84, 17.84], [3.82, 6.78, 18.35], [4.13, 10.21, 19.21], [1.03, 10.13, 19.76], [0.88, 7.56, 20.51], [3.89, 8.01, 20.63], [1.07, 5.65, 20.9], [2.62, 5.45, 22.11], [2.66, 10.28, 21.87], [4.35, 5.77, 22.93], [1.41, 7.92, 23.38], [4.64, 7.63, 23.1], [4.34, 9.98, 23.89], [1.12, 10.2, 24.5], [1.18, 4.69, 36.34], [2.87, 7.52, 36.34], [3.36, 5.35, 35.54], [0.7, 8.18, 35.54], [5.79, 5.93, 35.26], [4.08, 3.1, 35.26], [1.18, 3.18, 33.35], [2.88, 6.01, 33.35], [3.5, 8.25, 32.84], [0.55, 5.41, 32.84], [-0.01, 7.65, 32.22], [4.07, 4.82, 32.22], [1.17, 4.82, 30.45], [2.87, 7.62, 30.5], [3.52, 5.39, 30.04], [0.58, 8.26, 29.87], [5.76, 6.01, 29.32], [4.07, 3.22, 29.31], [1.15, 3.18, 27.31], [2.71, 6.14, 26.43], [3.51, 8.22, 27.13], [0.41, 5.44, 27.15], [5.72, 7.61, 26.38], [4.13, 4.68, 26.17], [1.18, 10.35, 36.34], [2.87, 1.86, 36.34], [3.36, 11.01, 35.54], [0.7, 2.51, 35.54], [5.79, 0.27, 35.26], [4.08, 8.77, 35.26], [1.18, 8.84, 33.35], [2.88, 0.35, 33.35], [3.5, 2.58, 32.84], [0.55, 11.08, 32.84], [-0.01, 1.98, 32.22], [4.07, 10.48, 32.22], [1.13, 10.53, 30.5], [2.88, 2.04, 30.48], [3.44, 11.11, 29.94], [0.57, 2.59, 29.92], [5.76, 0.4, 29.38], [4.05, 8.82, 29.35], [1.21, 8.79, 27.46], [2.82, 0.34, 27.52], [3.5, 2.55, 27.14], [0.81, 10.97, 26.44], [5.72, 1.88, 26.25], [4.23, 10.41, 26.76]], "largest_force_eV_per_A": 0.063}, "run_times": ["structure search with the learned potential PET-MAD and D3 (120 atoms): 186 s on 16 vCPUs (AMD EPYC).", "r²SCAN+rVV10 potentials and edges of a bulk crystal in our DFT code (24 atoms): 14 s on 16 vCPUs (AMD EPYC).", "HSE06 band edges of a bulk crystal in our DFT code (24 atoms): 9 s on 60 vCPUs (AMD EPYC).", "r²SCAN+rVV10 relaxation of a slab in our DFT code, 3 runs (48 to 120 atoms): 39 to 859 s each on 16 vCPUs (AMD EPYC, Intel Xeon).", "r²SCAN+rVV10 single point of a slab in our DFT code, 3 runs (48 to 120 atoms): 62 to 436 s each on 16 vCPUs (Intel Xeon)."]}